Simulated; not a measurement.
{"property": "nucleation of a metal on a surface: a small cluster, flat against heaped", "metal": "Ta", "atoms": 3, "substrate": "bare β-Mo₂N(001)", "series": ["Ta clusters on bare β-Mo₂N(001), by the number of atoms", "Clusters of 3 atoms on bare β-Mo₂N(001), by the metal", "Clusters of 3 Ta atoms, by the substrate"], "slab": "The slab was cut from the bulk crystal, with 4 atomic layers. The lowest 2 are held at the bulk's places. Its cell has 96 atoms. In r²SCAN+rVV10 this slab is slightly lower with weak magnetic moments, which may be an artefact of the functional.", "method": "Plane-wave PAW DFT, with a dipole correction, a 3×3 k-mesh and 0.15 eV of Gaussian smearing, from which the energies are extrapolated to none. PBEsol (cutoff 510 eV) chose the structures. r²SCAN+rVV10 (510 eV) and RPBE (510 eV) relaxed those again wherever they give a value, with no wider search. All are on r²SCAN+rVV10's lattice. In the DFT code each final energy had a search for lower electronic states with collinear spins, which doesn't try every magnetic order. There is no spin–orbit, zero-point or thermal term, and no vibrations were calculated. The free atom is in each method's lowest state, which needn't be the real atom's.", "search": "The learned potentials PET-MAD-S v1.6.0 and PET-OMat-S v1.0.0 (with D3) and a third one relaxed 370 random, grown and altered starts, and any that split or came within 4.3 Å of its periodic image was dropped. PBEsol at 450 eV on a 2×2 k-mesh shifted off Γ began to relax 13 of their low structures, and went on with 5, of which 3 had the full settings. A potential also chose some of the relaxations' steps, but every structure here ends on DFT's own forces (at most 0.06 eV/Å, or 0.08 in the other relaxed methods).", "definitions": "A cluster is heaped if an atom sits on top of others, or stands over 1.2 Å above one and clearly further from the slab, so an upright one counts. Any other is called flat, and can be tilted, puckered or even three-dimensional. Either may be a saddle. One under which a bond of the slab has parted counts apart, as reacted. Reactions, alloying and defects weren't searched for. But for their difference, the energies are of the lower of flat and heaped, and a positive binding is a gain.", "known_errors": "This method missed our own marks against measurements. In r²SCAN+rVV10, dimers' binding on metals had a median error of 47% (0.09 eV; always guessing the measured median gives 34%), too strong in 6 of 14, with the right sign in 10 of 11 changes over 0.1 eV. Lone atoms' binding, nearly all on metals, had a median error of 26% (0.53 eV; always guessing the measured median gives 15%), too strong in 21 of 26, with the right sign in 48 of 62 changes over 0.1 eV. Whether the flat cluster of six is the lower gave the observed wetting in 50 of 59 pairs, and wrongly said 'wets' in 9 and 'does not wet' in 0, while guessing that metals alone are wetted gets 50. No nitride, silica or passivated face was among these. A search of twice the effort from another seed, on 25 random pairs of this sort, ended over 0.1 eV lower for 8 of 129 structures and as much higher for 1 (by at most 1.2 eV, or 11% of that one's binding against free atoms). It found 6 forms that the first hadn't, and missed 3. With a denser mesh (and a metal one layer thicker) or a wider sheet, the binding per atom of 12 clusters of four against free atoms moved by at most 0.09 eV (2%). Heaped less flat moved by at most 0.11 eV (10% of its mean size), but for one case whose new search missed the lowest heap, by 2.0 eV.", "doubts": ["Some of these results are doubtful; see the notes after them."], "energies_eV": {"binding per atom, against lone adatoms": {"PBEsol": 0.4, "r²SCAN+rVV10": 0.51, "RPBE": 0.52}, "binding of the last atom, against a lone adatom": {"PBEsol": 0.77, "r²SCAN+rVV10": 0.95, "RPBE": 1.01}, "energy per atom over the bulk metal": {"PBEsol": 1.46, "r²SCAN+rVV10": 1.51, "RPBE": 1.55}, "binding per atom, against free atoms": {"PBEsol": 7.47, "r²SCAN+rVV10": 6.8, "RPBE": 5.92}}, "agreement_on_the_sign": {"binding per atom, against lone adatoms": "all 3 methods agree"}, "forms_not_found": {"heaped": "The potentials' search gave no heaped structure, so DFT tried none."}, "reacted_over_the_lowest_intact_in_PBEsol_eV": -0.96, "structures_in_PBEsol": {"surface_cell_ang": [[12.01, 0.0], [0.0, 12.01]], "flat": {"shape": "planar", "raised_atoms": 0, "distances_between_neighbours_ang": [2.63, 2.63, 3.06], "each_atom's_nearest_in_the_slab_ang": ["Mo 2.47, Mo 2.73, Mo 2.82", "N 1.96", "Mo 2.47, Mo 2.73, Mo 2.82"], "heights_over_the_clean_slab's_highest_atom_but_H_ang": [1.52, 1.63, 1.52], "largest_move_of_a_slab_atom_but_H_ang": 0.4, "bader_charge_e": 0.86, "atoms'_Hirshfeld_moments_muB": [0.0, 0.0, 0.0], "moment_of_the_cell_muB": 0.0, "work_function_eV": 3.75, "binding_within_the_cluster_lifted_off_and_frozen_eV": 9.7, "binding_of_that_frozen_cluster_to_the_slab_eV": 12.71, "distance_to_its_periodic_image_ang": 9.4, "atoms_from_its_middle_ang": ["Ta -1.58 -0.58 -0.04", "Ta 1.01 -1.01 0.07", "Ta 0.58 1.58 -0.04"], "nearest_slab_atoms_ang": ["N 1.17 -1.17 -1.88", "Mo -0.61 0.61 -1.97", "Mo -0.62 -2.48 -1.75", "Mo 2.48 0.62 -1.75", "Mo -3.54 0.42 -1.80", "Mo -0.42 3.54 -1.80", "Mo 2.60 -2.60 -1.92", "Mo 2.45 3.45 -1.84", "Mo -3.45 -2.45 -1.84", "N -2.11 2.11 -1.81"]}, "reacted": {"shape": "planar", "distances_between_neighbours_ang": [2.64, 2.8, 2.98], "each_atom's_nearest_in_the_slab_ang": ["N 1.94", "Mo 2.61, Mo 2.62, Mo 2.74", "N 2.04"], "heights_over_the_clean_slab's_highest_atom_but_H_ang": [1.43, 1.41, 1.61], "slab_bonds_parted": {"Mo–N": 3}, "largest_move_of_a_slab_atom_but_H_ang": 1.84, "bader_charge_e": 1.3, "atoms'_Hirshfeld_moments_muB": [0.0, 0.0, 0.0], "moment_of_the_cell_muB": 0.0, "work_function_eV": 3.83, "distance_to_its_periodic_image_ang": 9.2, "atoms_from_its_middle_ang": ["Ta -0.68 1.57 -0.05", "Ta -0.90 -1.22 -0.07", "Ta 1.59 -0.35 0.13"], "nearest_slab_atoms_ang": ["N -0.83 3.47 -0.42", "N 2.40 -1.20 -1.54", "Mo 0.66 0.53 -1.96", "Mo -2.33 -2.56 -1.79", "Mo 0.68 -2.53 -1.70", "Mo -2.40 0.38 -1.71", "Mo 3.71 0.52 -1.73", "Mo 0.72 3.59 -1.71", "Mo -2.24 3.55 -1.78", "N -0.80 -4.11 -1.52", "N -3.93 -1.08 -1.53"]}}, "lone_adatom": {"binding_against_the_free_atom_eV": {"PBEsol": 7.07, "r²SCAN+rVV10": 6.28, "RPBE": 5.4}, "in_PBEsol": {"each_atom's_nearest_in_the_slab_ang": ["Mo 2.55, Mo 2.55, Mo 2.57, Mo 2.58"], "heights_over_the_clean_slab's_highest_atom_but_H_ang": [1.17], "largest_move_of_a_slab_atom_but_H_ang": 0.11, "bader_charge_e": 0.26, "atoms'_Hirshfeld_moments_muB": [0.0], "moment_of_the_cell_muB": 0.0, "work_function_eV": 3.76}}, "free_atom's_unpaired_electrons": {"PBEsol": 3.0, "r²SCAN+rVV10": 3.0, "RPBE": 3.0}, "bulk_metal_cohesive_energy_eV": {"PBEsol": 8.93, "r²SCAN+rVV10": 8.3, "RPBE": 7.48}, "clean_slab_in_PBEsol": {"work_function_eV": 3.91}, "other_runs": "Those of the lone adatom, the clean slab and the other references are in this pair's record of two atoms, and each smaller cluster's in its own.", "notes_on_the_results": {"doubts": ["With 2 and 3 Ta a reacted structure lies lower in PBEsol, so the intact ones that the energies use are only metastable.", "The clean slab is magnetic in r²SCAN+rVV10, which may be an artefact, and the energies there include whatever of that magnetism the metal quenches."]}, "run_times": ["relaxations with a learned potential, and not DFT, 3 runs (99 atoms): 1 to 7 s each on one shared H100.", "search for a cluster's structures on the learned potential PET-MAD-S v1.6.0 (99 atoms): 690 s on 8 vCPUs (AMD EPYC).", "search for a cluster's structures on the learned potential PET-OMat-S v1.0.0 (99 atoms): 433 s on 8 vCPUs (Intel Xeon).", "PBEsol points of a first look at a cluster, in the DFT code, 6 runs (99 atoms): 93 to 399 s each on 8 vCPUs (AMD EPYC, Intel Xeon).", "PBEsol points of a first look at a cluster (first steps chosen on PET-MAD-S v1.6.0, corrected to them), in the DFT code, 4 runs (99 atoms): 107 to 512 s each on 8 vCPUs (AMD EPYC, AMD EPYC 9755, Intel Xeon).", "PBEsol points of a first look at a cluster (first steps chosen on PET-OMat-S v1.0.0, corrected to them), in the DFT code, 3 runs (99 atoms): 147 to 286 s each on 8 vCPUs (AMD EPYC, Intel Xeon).", "PBEsol points that relax a cluster (first steps chosen on PET-MAD-S v1.6.0, corrected to them), in the DFT code (99 atoms): 303 s on 8 vCPUs (AMD EPYC 9755).", "PBEsol points that relax a cluster (first steps chosen on PET-OMat-S v1.0.0, corrected to them), in the DFT code, 2 runs (99 atoms): 118 to 273 s each on 8 vCPUs (AMD EPYC).", "PBEsol points that relax a cluster, in the DFT code, 2 runs (99 atoms): 365 to 1,224 s each on 8 vCPUs (Intel Xeon).", "PBEsol points that relax a cluster, with the search for lower states (first steps chosen on PET-MAD-S v1.6.0, corrected to them), in the DFT code (99 atoms): 1,071 s on 32 vCPUs (Intel Xeon).", "PBEsol points that relax a cluster, with the search for lower states, in the DFT code (99 atoms): 691 s on 32 vCPUs (AMD EPYC).", "PBEsol points that relax a cluster, with the search for lower states (first steps chosen on PET-OMat-S v1.0.0, corrected to them), in the DFT code (99 atoms): 857 s on 32 vCPUs (AMD EPYC).", "r²SCAN+rVV10 points that relax a cluster, with the search for lower states (first steps chosen on PET-MAD-S v1.6.0, corrected to them), in the DFT code (99 atoms): 2,861 s on 32 vCPUs (Intel Xeon).", "RPBE points that relax a cluster, with the search for lower states (first steps chosen on PET-MAD-S v1.6.0, corrected to them), in the DFT code (99 atoms): 574 s on 32 vCPUs (AMD EPYC).", "PBEsol single points of a cluster lifted off its slab, with the search for lower states, in the DFT code (3 atoms): 36 s on 8 vCPUs (AMD EPYC)."]}